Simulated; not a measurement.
{"material": "Fd-3m Si(110) on F-43m ScNiBi(110)", "family": "junctions of semiconductors and insulators", "design": {"substrate": "ScNiBi", "film": "Si", "fit": 1}, "method": "One abrupt interface between two stoichiometric slabs in vacuum, at 0 K, with the film strained to the substrate. Indices are on the axes of each space group's standard setting. Each crystal was relaxed beforehand in r²SCAN+rVV10 in VASP. The learned potential PET-MAD ranked its faces and endings, and with D3 chose the arrangement, and but for magnetic metals and some other magnets set the film's thinning and inner displacements and each slab's far face, which DFT holds as they are. r²SCAN+rVV10 in our DFT code (PAW, 480 eV, dipole correction) relaxed up to 6 Å on each side of the interface, and the same atoms of each slab alone, for up to three pairs of endings. The values are those of the pair with the highest work of separation less the cost of its two cuts, which is the potential's less what the bare slabs gain in DFT. Band edges are those of the unstrained bulk crystals in HSE06, plus any spin–orbit shift from r²SCAN in VASP, lined up by the atoms' potentials in each slab's middle, and followed to the interface along any field there.", "check_against_measurements": {"summary": "The valence offsets were compared with published measurements on 103 pairs, whatever face was measured, and the conduction offsets on 40, many of them derived from measured gaps. They were 0.91 and 0.93 eV off (root mean square). Half of the valence offsets were within 0.38 eV, but 19 missed by over 1 eV, and the worst by 3.9 eV. Sorted afterwards, those with a face that is said to be made neutral by a partly filled plane, or with a warning of a field, did no better than predicting no change, and those with a gap of over 6 eV were about 1.2 eV off. The work and the dipole are unchecked. About a fifth of the library was added after this comparison: most of its magnets, ordered alloys and semimetals, every crystal of over 24 atoms, and those with Pr, Nd or a noble gas.", "properties": {"valence offset": {"bar": "missed, with a mean error in a change of 0.92 eV, against a bar of 0.35 and 1.76 for predicting no change", "least_change_taken_as_resolved": "0.95 eV"}, "conduction offset": {"bar": "missed, with a mean error in a change of 0.70 eV, against a bar of 0.35 and 1.42 for predicting no change", "least_change_taken_as_resolved": "0.95 eV"}}}, "known_limit": "Our DFT code often warns that a k-mesh, which is shifted off Γ, lacks the crystal's symmetry. For 107 bulk crystals with that warning, the HSE06 gaps were within 0.1 eV of VASP's. Its effect on the slabs is untested.", "warnings": ["Spin–orbit coupling may close or invert ScNiBi's gap, which these edges don't allow for, so they may be out by a few tenths of an eV.", "Nothing tests how far the two crystals would react in time, or whether this interface could be grown. Other faces, endings or oxygen contents can give very different values."], "caution": "Some of these results are doubtful; see the notes after them.", "substrate": {"formula": "ScNiBi", "space_group": "F-43m", "lattice_lengths_A": [6.195, 6.195, 6.195], "face": "(110)", "cells_in_the_ending": 1, "outer_planes_before_relaxing": "ScNiBi, ScNiBi at 2.2 Å", "on_the_relaxed_bare_face": "each element's outermost atom lies at a depth of 0.0 Å for Bi, 0.3 Å for Sc and 0.4 Å for Ni", "hse06_gap_eV": 0.2, "r2scan_rvv10_gap_without_spin_orbit_coupling_eV": 0.26, "spin_orbit_coupling_included": true, "bare_ionisation_energy_eV": 3.84, "bare_electron_affinity_eV": 3.63}, "film": {"formula": "Si", "space_group": "Fd-3m", "lattice_lengths_A": [5.431, 5.431, 5.431], "face": "(110)", "cells_in_the_ending": 1, "outer_planes_before_relaxing": "Si₂, Si₂ at 1.9 Å", "note": "The lattice lengths are the unstrained crystal's, and the bare levels the strained film's.", "hse06_gap_eV": 1.12, "r2scan_rvv10_gap_without_spin_orbit_coupling_eV": 0.72, "spin_orbit_coupling_included": false, "bare_ionisation_energy_eV": 5.33, "bare_electron_affinity_eV": 4.21}, "fit": "4 cells of Si(110) on 3 of ScNiBi(110), with [1-10] along [1-1-2], in 81.4 Å² and 203 atoms; the film is strained by −1.2% and −1.2% in the plane and +0.8% along its normal", "values": {"valence_offset_eV": -0.51, "conduction_offset_eV": 0.4, "work_of_separation_J_per_m2": 2.19, "shortest_distance_across_A": 2.25, "interface_dipole_eV": 0.98, "alignment": "straddling (type I), with the lower conduction edge in ScNiBi and the higher valence edge in ScNiBi"}, "standard_errors": {}, "definitions": {"valence_offset_eV": "The film's valence edge less the substrate's.", "conduction_offset_eV": "The film's conduction edge less the substrate's.", "work_of_separation_J_per_m2": "The energy to part the interface into two relaxed slabs, with the film still strained.", "shortest_distance_across_A": "The shortest distance between an atom of the substrate and one of the film.", "interface_dipole_eV": "How far joining raises the film's levels against the substrate's, from where a common vacuum level puts them."}, "search": ["the learned potential PET-MAD, with D3's dispersion, relaxed 32 placings, and has a work of separation of 2.16 J/m² for this one", "ScNiBi ends, before relaxing and in one cell of its face, in ScNiBi, ScNiBi at 2.2 Å", "Si ends, before relaxing and in one cell of its face, in Si₂, Si₂ at 1.9 Å", "the far face of Si, away from the interface, is capped with hydrogen, which the count of atoms includes"], "other_endings": [], "bonding": "shortest distance across 2.25 Å (Si–Ni, the film's atom first); contacts within 1.17 times their covalent radii and 0.7 Å of both atoms' shortest: Si–Ni 4.9 per nm² at 2.25–2.42 Å, Si–Sc 9.8 per nm² at 2.59–3.28 Å, Si–Bi 4.9 per nm² at 2.72–3.02 Å", "structure": {"cell_A": [[4.381, 6.195, 0.0], [-8.761, 6.195, 0.0], [0.0, 0.0, 60.48]], "symbols": "Sc Ni Bi Sc Ni Bi Sc Ni Bi Sc Ni Bi Sc Ni Bi Sc Ni Bi Sc Ni Bi Sc Ni Bi Sc Ni Bi Sc Ni Bi Sc Ni Bi Sc Ni Bi Sc Ni Bi Sc Ni Bi Sc Ni Bi Sc Ni Bi Sc Ni Bi Sc Ni Bi Sc Ni Bi Sc Ni Bi Sc Ni Bi Sc Ni Bi Sc Ni Bi Sc Ni Bi Sc Ni Bi Sc Ni Bi Sc Ni Bi Sc Ni Bi Sc Ni Bi Sc Ni Bi Sc Ni Bi Sc Ni Bi Sc Ni Bi Si Si Si Si Si Si Si Si Si Si Si Si Si Si Si Si Si Si Si Si Si Si Si Si H H Si Si Si Si Si Si Si Si Si Si Si Si Si Si Si Si Si Si Si Si Si Si Si Si H H Si Si Si Si Si Si Si Si Si Si Si Si Si Si Si Si Si Si Si Si Si Si Si Si H H Si Si Si Si Si Si Si Si Si Si Si Si Si Si Si Si Si Si Si Si Si Si Si Si H H", "substrate_atoms": 99, "positions_from_the_learned_potential_A": [[-4.38, 6.3, 7.19], [-2.19, 7.84, 7.26], [-4.38, 3.16, 6.88], [-2.19, 9.29, 9.2], [-4.38, 10.83, 9.25], [-2.19, 6.18, 9.28], [-4.38, 6.2, 11.45], [-2.19, 7.75, 11.45], [-4.38, 9.29, 11.44], [-2.19, 9.29, 13.62], [-4.38, 10.84, 13.62], [-2.19, 6.2, 13.62], [-0.0, 6.2, 15.81], [-2.19, 7.74, 15.81], [-4.38, 9.29, 15.81], [-2.19, 9.29, 18.0], [-4.38, 4.65, 18.0], [-2.19, 6.2, 18.0], [-4.38, 6.2, 20.19], [-2.19, 7.74, 20.19], [-0.0, 9.29, 20.19], [-2.19, 9.29, 22.38], [-4.38, 10.84, 22.38], [-2.19, 6.2, 22.38], [-4.36, 6.18, 24.61], [-2.19, 7.73, 24.61], [-4.37, 9.28, 24.56], [-2.16, 9.27, 26.77], [-4.36, 10.85, 26.69], [-2.22, 6.23, 26.93], [-4.6, 6.06, 29.09], [-2.27, 7.56, 29.53], [-4.49, 9.17, 28.69], [-0.0, 0.11, 7.19], [-6.57, 7.84, 7.26], [-4.38, 9.36, 6.88], [-6.57, 9.29, 9.2], [0.0, 4.64, 9.25], [-6.57, 6.18, 9.28], [0.0, 0.0, 11.45], [-6.57, 7.75, 11.45], [0.0, 3.1, 11.44], [2.19, 3.1, 13.62], [0.0, 4.65, 13.62], [-6.57, 6.2, 13.62], [-4.38, 6.2, 15.81], [-6.57, 7.74, 15.81], [-0.0, 3.1, 15.81], [2.19, 3.1, 18.0], [-4.38, 10.84, 18.0], [-6.57, 6.2, 18.0], [0.0, 0.0, 20.19], [-6.57, 7.74, 20.19], [-4.38, 9.29, 20.19], [2.19, 3.1, 22.38], [0.0, 4.65, 22.38], [-6.57, 6.2, 22.38], [-8.75, 6.2, 24.53], [-6.57, 7.74, 24.54], [-0.02, 3.1, 24.53], [2.13, 3.12, 26.64], [0.0, 4.67, 26.69], [-6.61, 6.19, 26.74], [-4.33, 12.3, 29.17], [-6.69, 7.67, 28.86], [0.03, 3.06, 28.87], [-0.0, 6.3, 7.19], [-2.19, 1.65, 7.26], [0.0, 3.16, 6.88], [-2.19, 3.09, 9.2], [-4.38, 4.64, 9.25], [2.19, 6.18, 9.28], [0.0, 6.2, 11.45], [-2.19, 1.55, 11.45], [-4.38, 3.1, 11.44], [-2.19, 3.1, 13.62], [-4.38, 4.65, 13.62], [2.19, 6.2, 13.62], [4.38, 6.2, 15.81], [2.19, 7.74, 15.81], [-0.0, 9.29, 15.81], [-2.19, 3.1, 18.0], [-0.0, 4.65, 18.0], [2.19, 6.2, 18.0], [-0.0, 6.2, 20.19], [2.19, 7.74, 20.19], [-0.0, 3.1, 20.19], [-2.19, 3.1, 22.38], [-4.38, 4.65, 22.38], [2.19, 6.2, 22.38], [-0.02, 6.21, 24.59], [-2.2, 1.56, 24.54], [-0.01, 9.3, 24.57], [-2.18, 3.11, 26.72], [-4.4, 4.63, 26.78], [2.27, 6.19, 26.7], [0.18, 6.19, 28.85], [2.34, 7.64, 28.85], [0.01, 9.26, 29.0], [3.12, 4.45, 52.4], [3.12, 6.77, 52.4], [-2.35, 10.64, 50.48], [-4.55, 9.87, 50.48], [3.12, 4.44, 48.55], [3.11, 6.77, 48.55], [-2.35, 10.63, 46.62], [-4.55, 9.87, 46.62], [3.12, 4.44, 44.68], [3.11, 6.77, 44.68], [-2.35, 10.63, 42.75], [-4.55, 9.87, 42.75], [3.12, 4.44, 40.81], [3.11, 6.77, 40.81], [-2.35, 10.63, 38.88], [-4.55, 9.87, 38.88], [3.12, 4.44, 36.94], [3.11, 6.77, 36.94], [-2.42, 10.66, 35.04], [-4.61, 9.88, 34.98], [3.12, 4.45, 32.99], [3.11, 6.76, 32.93], [-6.4, 4.6, 31.12], [-4.19, 9.95, 31.27], [-4.92, 10.13, 53.6], [2.39, 7.29, 53.6], [-1.26, 7.55, 52.4], [-1.26, 9.87, 52.4], [2.03, 7.54, 50.48], [-0.17, 6.77, 50.48], [-1.26, 7.54, 48.55], [-1.27, 9.87, 48.55], [2.03, 7.53, 46.62], [-0.17, 6.77, 46.62], [-1.26, 7.53, 44.68], [-1.27, 9.87, 44.68], [2.03, 7.53, 42.75], [-0.17, 6.77, 42.75], [-1.26, 7.53, 40.81], [-1.27, 9.87, 40.81], [2.03, 7.53, 38.88], [-0.17, 6.77, 38.88], [-1.26, 7.53, 36.94], [-1.27, 9.87, 36.94], [2.12, 7.51, 34.96], [-0.08, 6.75, 35.06], [-1.28, 7.57, 33.27], [-1.29, 9.91, 33.16], [1.79, 7.32, 31.02], [-0.71, 6.81, 31.18], [-0.53, 7.03, 53.6], [-1.99, 10.39, 53.6], [0.93, 1.35, 52.4], [0.93, 3.67, 52.4], [-4.54, 7.54, 50.48], [-6.74, 6.77, 50.48], [0.93, 1.34, 48.55], [0.92, 3.67, 48.55], [-4.54, 7.53, 46.62], [-6.74, 6.77, 46.62], [0.93, 1.34, 44.68], [0.92, 3.67, 44.68], [-4.54, 7.53, 42.75], [-6.74, 6.77, 42.75], [0.93, 1.34, 40.81], [0.92, 3.67, 40.81], [-4.54, 7.53, 38.88], [-6.74, 6.77, 38.88], [0.93, 1.34, 36.94], [0.92, 3.67, 36.94], [-4.62, 7.55, 35.07], [-6.81, 6.8, 34.96], [-7.77, 7.55, 32.91], [0.89, 3.69, 32.95], [-3.94, 7.59, 31.26], [-6.41, 6.97, 31.0], [-7.11, 7.03, 53.6], [0.2, 4.19, 53.6], [-3.45, 4.45, 52.4], [-3.45, 6.77, 52.4], [-0.16, 4.44, 50.48], [-2.36, 3.68, 50.48], [-3.45, 4.44, 48.55], [-3.46, 6.77, 48.55], [-0.16, 4.44, 46.62], [-2.36, 3.67, 46.62], [-3.45, 4.44, 44.68], [-3.46, 6.77, 44.68], [-0.16, 4.44, 42.75], [-2.36, 3.67, 42.75], [-3.45, 4.44, 40.81], [-3.46, 6.77, 40.81], [-0.16, 4.44, 38.88], [-2.36, 3.67, 38.88], [-3.45, 4.44, 36.94], [-3.46, 6.77, 36.94], [-0.12, 4.42, 34.98], [-2.32, 3.64, 35.04], [-3.49, 4.42, 33.19], [-3.41, 6.73, 33.3], [-0.51, 4.44, 31.18], [-2.62, 3.46, 31.26], [-2.72, 3.94, 53.6], [-4.18, 7.29, 53.6]], "relaxed_positions_A": [[-4.38, 6.3, 7.19], [-2.19, 7.84, 7.26], [-4.38, 3.16, 6.88], [-2.19, 9.29, 9.2], [-4.38, 10.83, 9.25], [-2.19, 6.18, 9.28], [-4.38, 6.2, 11.45], [-2.19, 7.75, 11.45], [-4.38, 9.29, 11.44], [-2.19, 9.29, 13.62], [-4.38, 10.84, 13.62], [-2.19, 6.2, 13.62], [0.0, 6.2, 15.81], [-2.19, 7.74, 15.81], [-4.38, 9.29, 15.81], [-2.19, 9.29, 18.0], [-4.38, 4.65, 18.0], [-2.19, 6.2, 18.0], [-4.38, 6.2, 20.19], [-2.19, 7.74, 20.19], [0.0, 9.29, 20.19], [-2.19, 9.29, 22.38], [-4.38, 10.84, 22.38], [-2.19, 6.2, 22.38], [-4.36, 6.18, 24.6], [-2.19, 7.72, 24.61], [-4.36, 9.27, 24.55], [-2.16, 9.28, 26.79], [-4.35, 10.8, 26.72], [-2.22, 6.2, 26.93], [-4.7, 5.98, 29.18], [-2.26, 7.59, 29.52], [-4.5, 9.13, 28.7], [-0.0, 0.11, 7.19], [-6.57, 7.84, 7.26], [-4.38, 9.36, 6.88], [-6.57, 9.29, 9.2], [0.0, 4.64, 9.25], [-6.57, 6.18, 9.28], [0.0, 0.0, 11.45], [-6.57, 7.75, 11.45], [0.0, 3.1, 11.44], [2.19, 3.1, 13.62], [0.0, 4.65, 13.62], [-6.57, 6.2, 13.62], [-4.38, 6.2, 15.81], [-6.57, 7.74, 15.81], [0.0, 3.1, 15.81], [2.19, 3.1, 18.0], [-4.38, 10.84, 18.0], [-6.57, 6.2, 18.0], [0.0, 0.0, 20.19], [-6.57, 7.74, 20.19], [-4.38, 9.29, 20.19], [2.19, 3.1, 22.38], [0.0, 4.65, 22.38], [-6.57, 6.2, 22.38], [-8.75, 6.17, 24.54], [-6.57, 7.73, 24.54], [-0.01, 3.09, 24.53], [2.13, 3.09, 26.65], [0.0, 4.64, 26.72], [-6.6, 6.17, 26.73], [-4.3, 12.28, 29.16], [-6.68, 7.66, 28.87], [0.02, 3.02, 28.85], [-0.0, 6.3, 7.19], [-2.19, 1.65, 7.26], [0.0, 3.16, 6.88], [-2.19, 3.09, 9.2], [-4.38, 4.64, 9.25], [2.19, 6.18, 9.28], [0.0, 6.2, 11.45], [-2.19, 1.55, 11.45], [-4.38, 3.1, 11.44], [-2.19, 3.1, 13.62], [-4.38, 4.65, 13.62], [2.19, 6.2, 13.62], [4.38, 6.2, 15.81], [2.19, 7.74, 15.81], [0.0, 9.29, 15.81], [-2.19, 3.1, 18.0], [0.0, 4.65, 18.0], [2.19, 6.2, 18.0], [0.0, 6.2, 20.19], [2.19, 7.74, 20.19], [0.0, 3.1, 20.19], [-2.19, 3.1, 22.38], [-4.38, 4.65, 22.38], [2.19, 6.2, 22.38], [-0.02, 6.19, 24.59], [-2.2, 1.54, 24.54], [-0.0, 9.28, 24.58], [-2.16, 3.09, 26.71], [-4.4, 4.6, 26.8], [2.28, 6.16, 26.7], [0.19, 6.14, 28.88], [2.34, 7.59, 28.85], [0.08, 9.19, 28.94], [3.12, 4.53, 52.43], [3.12, 6.85, 52.43], [-2.35, 10.71, 50.51], [-4.55, 9.95, 50.51], [3.12, 4.52, 48.58], [3.11, 6.85, 48.58], [-2.35, 10.71, 46.66], [-4.55, 9.94, 46.66], [3.12, 4.51, 44.72], [3.11, 6.85, 44.72], [-2.35, 10.71, 42.78], [-4.55, 9.94, 42.78], [3.12, 4.51, 40.85], [3.11, 6.85, 40.85], [-2.35, 10.71, 38.91], [-4.55, 9.94, 38.91], [3.12, 4.51, 36.98], [3.11, 6.85, 36.98], [-2.42, 10.73, 35.07], [-4.62, 9.95, 35.01], [3.1, 4.51, 33.0], [3.11, 6.83, 32.94], [-6.42, 4.71, 31.1], [-4.21, 9.99, 31.26], [-4.92, 10.21, 53.63], [2.39, 7.37, 53.63], [-1.26, 7.62, 52.43], [-1.26, 9.95, 52.43], [2.03, 7.62, 50.51], [-0.17, 6.85, 50.51], [-1.26, 7.62, 48.58], [-1.27, 9.95, 48.58], [2.03, 7.61, 46.66], [-0.17, 6.85, 46.66], [-1.26, 7.61, 44.72], [-1.27, 9.94, 44.72], [2.03, 7.61, 42.78], [-0.17, 6.85, 42.78], [-1.26, 7.61, 40.85], [-1.27, 9.94, 40.85], [2.03, 7.61, 38.91], [-0.17, 6.85, 38.91], [-1.26, 7.61, 36.98], [-1.27, 9.94, 36.98], [2.14, 7.58, 34.99], [-0.07, 6.84, 35.1], [-1.26, 7.66, 33.3], [-1.32, 10.01, 33.16], [1.79, 7.38, 31.02], [-0.71, 6.88, 31.2], [-0.53, 7.11, 53.63], [-1.99, 10.46, 53.63], [0.93, 1.43, 52.43], [0.93, 3.75, 52.43], [-4.54, 7.62, 50.51], [-6.74, 6.85, 50.51], [0.93, 1.42, 48.58], [0.92, 3.75, 48.58], [-4.54, 7.61, 46.66], [-6.74, 6.85, 46.66], [0.93, 1.42, 44.72], [0.92, 3.75, 44.72], [-4.54, 7.61, 42.78], [-6.74, 6.85, 42.78], [0.93, 1.42, 40.85], [0.92, 3.75, 40.85], [-4.54, 7.61, 38.91], [-6.74, 6.85, 38.91], [0.93, 1.42, 36.98], [0.92, 3.75, 36.98], [-4.62, 7.62, 35.1], [-6.82, 6.87, 34.99], [-7.77, 7.63, 32.93], [0.86, 3.77, 32.99], [-3.93, 7.65, 31.27], [-6.4, 7.08, 31.04], [-7.11, 7.11, 53.63], [0.2, 4.27, 53.63], [-3.45, 4.53, 52.43], [-3.45, 6.85, 52.43], [-0.16, 4.52, 50.51], [-2.36, 3.75, 50.51], [-3.45, 4.52, 48.58], [-3.46, 6.85, 48.58], [-0.16, 4.51, 46.66], [-2.36, 3.75, 46.66], [-3.45, 4.51, 44.72], [-3.46, 6.85, 44.72], [-0.16, 4.51, 42.78], [-2.36, 3.75, 42.78], [-3.45, 4.51, 40.85], [-3.46, 6.85, 40.85], [-0.16, 4.51, 38.91], [-2.36, 3.75, 38.91], [-3.45, 4.51, 36.98], [-3.46, 6.85, 36.98], [-0.12, 4.51, 35.01], [-2.32, 3.71, 35.07], [-3.49, 4.48, 33.22], [-3.39, 6.8, 33.33], [-0.53, 4.49, 31.18], [-2.67, 3.53, 31.26], [-2.72, 4.02, 53.63], [-4.18, 7.37, 53.63]], "largest_force_eV_per_A": 0.042}, "notes_on_the_results": {"warnings": ["Alone, the slab of Si has states deep in its gap, as a face that isn't fully reconstructed does. Its bare levels, the dipole and the work may therefore be far from a real surface's, and so may the line-up where the crystals hardly bond."]}, "run_times": ["structure search with the learned potential PET-MAD and D3 (203 atoms): 264 s on 16 vCPUs (Intel Xeon).", "r²SCAN+rVV10 potentials and edges of a bulk crystal in our DFT code, 2 runs (2 to 3 atoms): 5 to 10 s each on 16 vCPUs (AMD EPYC, Intel Xeon).", "HSE06 band edges of a bulk crystal in our DFT code, 2 runs (2 to 3 atoms): 6 to 7 s each on 16 vCPUs (AMD EPYC, Intel Xeon).", "r²SCAN+rVV10 relaxation of a slab in our DFT code, 3 runs (99 to 203 atoms): 80 to 638 s each on 16 vCPUs (AMD EPYC, Intel Xeon).", "r²SCAN+rVV10 single point of a slab in our DFT code, 3 runs (99 to 203 atoms): 29 to 441 s each on 16 vCPUs (AMD EPYC, Intel Xeon)."]}